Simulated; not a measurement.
{"material": "Fm-3m Fe₃Si(110) on Pnma Sb₂S₃(100)", "family": "metals on semiconductors and insulators", "design": {"substrate": "Sb2S3", "film": "Fe3Si", "fit": 1}, "method": "One abrupt interface between two stoichiometric slabs in vacuum, at 0 K, with the film strained to the substrate. Indices are on the axes of each space group's standard setting. Each crystal was relaxed beforehand in r²SCAN+rVV10 in VASP. The learned potential PET-MAD ranked its faces and endings, and with D3 chose the arrangement, and but for magnetic metals and some other magnets set the film's thinning and inner displacements and each slab's far face, which DFT holds as they are. r²SCAN+rVV10 in our DFT code (PAW, 480 eV, dipole correction) relaxed up to 6 Å on each side of the interface, and the same atoms of each slab alone, for up to three pairs of endings. The values are those of the pair with the highest work of separation less the cost of its two cuts, which is the potential's less what the bare slabs gain in DFT. Band edges are those of the unstrained bulk crystals in HSE06, plus any spin–orbit shift from r²SCAN in VASP, lined up by the atoms' potentials in each slab's middle, and followed to the interface along any field there.", "check_against_measurements": {"summary": "The barriers were compared with published measurements on 249 pairs, whatever face was measured and with a pair's two barriers related by its measured gap, and were 0.45 eV off for electrons and 0.53 for holes (root mean square), with the largest misses on wide gaps. Their differences between two substrates under one metal beat predicting none, though for electrons only narrowly without the gaps of over 5 eV, but those between two metals on one substrate didn't: they were 0.44 eV off against 0.38, though 70% of those measured at 0.2 eV or more had the right sign. The works were compared with those of 62 pairs, mostly from liquid drops on ceramics or glass and then raised by 28% (the median by which the solid metals' calculated surface energies exceed their liquids' measured surface tensions), and were 0.76 J/m² too high on average, most of all on nitrides, SiC and diamond, and their differences were worse than predicting none (1.04 against 0.54 J/m²). The dipole is unchecked. Where two metals' barriers were calculated to differ by 0.65 eV or more, the measured difference was typically a third of that, so a ranking of metals is the calculation's, and may not hold in real contacts. The 25 electron barriers that were calculated at 0.6 eV or less, with 1.5 eV or more for holes, were 0.5 eV too low on average. About a fifth of the library was added after this comparison: most of its magnets, ordered alloys and semimetals, every crystal of over 24 atoms, and those with Pr, Nd or a noble gas. Eleven electron barriers with those metals, seven of them Cr's, were then 0.77 eV off, or 0.43 without Cr on BN, which was 2.2 eV too low. Three more were stopped unfinished.", "properties": {"electron barrier": {"bar": "missed, with an error in a change of substrate of 0.63 eV, against a bar of 0.40 and 1.31 for predicting no change", "least_change_taken_as_resolved": "0.65 eV"}, "hole barrier": {"bar": "missed, with an error in a change of substrate of 0.80 eV, against a bar of 0.40 and 1.71 for predicting no change", "least_change_taken_as_resolved": "0.8 eV"}}, "failed": {"a barrier's change between two metals on one substrate": "an error of 0.44 eV, against a bar of 0.40 and 0.38 for predicting no change", "work of separation": "an error in a change of 1.04 J/m², against a bar of 0.45 and 0.54 for predicting no change"}}, "known_limit": "Against measurements of liquid metals on crystals with a gap, this method's works of separation did worse than predicting no change. They are those of ideal, clean faces, and can be many times the measured ones, above all on diamond, SiC and nitrides.", "warnings": ["r²SCAN often makes a magnetic metal's moments too large, as it may Fe₃Si's.", "Nothing tests how far the two crystals would react in time, or whether this interface could be grown. Other faces, endings or oxygen contents can give very different values."], "caution": "Some of these results are doubtful; see the notes after them.", "substrate": {"formula": "Sb2S3", "space_group": "Pnma", "lattice_lengths_A": [11.443, 3.839, 11.22], "face": "(100)", "cells_in_the_ending": 1, "outer_planes_before_relaxing": "S, SbS at 0.8 Å, SbS at 1.9 Å, SbS at 2.8 Å", "on_the_relaxed_bare_face": "each element's outermost atom lies at a depth of 0.0 Å for S and 0.7 Å for Sb", "hse06_gap_eV": 1.78, "r2scan_rvv10_gap_without_spin_orbit_coupling_eV": 1.47, "spin_orbit_coupling_included": true, "bare_ionisation_energy_eV": 5.78, "bare_electron_affinity_eV": 4.0}, "film": {"formula": "Fe3Si", "space_group": "Fm-3m", "lattice_lengths_A": [5.609, 5.609, 5.609], "face": "(110)", "cells_in_the_ending": 1, "outer_planes_before_relaxing": "Fe₃Si, Fe₃Si at 2.0 Å", "on_the_relaxed_bare_face": "each element's outermost atom lies at a depth of 0.0 Å for Fe and 0.1 Å for Si", "note": "The lattice lengths are the unstrained crystal's, and the bare levels the strained film's.", "bare_work_function_eV": 4.86}, "fit": "2 cells of Fe₃Si(110) on 1 of Sb₂S₃(100), with [1-10] along [010], in 43.1 Å² and 88 atoms; the film is strained by +0.0% and −3.2% in the plane and +1.8% along its normal", "values": {"electron_barrier_eV": 0.57, "hole_barrier_eV": 1.22, "work_of_separation_J_per_m2": 1.91, "shortest_distance_across_A": 2.2, "interface_dipole_eV": 0.29}, "standard_errors": {}, "definitions": {"electron_barrier_eV": "The substrate's conduction edge less the Fermi level.", "hole_barrier_eV": "The Fermi level less the substrate's valence edge.", "work_of_separation_J_per_m2": "The energy to part the interface into two relaxed slabs, with the film still strained.", "shortest_distance_across_A": "The shortest distance between an atom of the substrate and one of the film.", "interface_dipole_eV": "How far joining raises the film's levels against the substrate's, from where a common vacuum level puts them."}, "search": ["the learned potential PET-MAD, with D3's dispersion, relaxed 32 placings, and has a work of separation of 2.46 J/m² for this one", "Sb₂S₃ ends, before relaxing and in one cell of its face, in S, SbS at 0.8 Å, SbS at 1.9 Å, SbS at 2.8 Å", "Fe₃Si ends, before relaxing and in one cell of its face, in Fe₃Si, Fe₃Si at 2.0 Å", "the potential has no spin, and was given Cr in place of Fe", "in the search, magnetic Fe₃Si kept its bulk's structure throughout"], "other_endings": [], "bonding": "shortest distance across 2.20 Å (Fe–S, the film's atom first); contacts within 1.17 times their covalent radii and 0.7 Å of both atoms' shortest: Fe–S 18.6 per nm² at 2.20–2.63 Å, Fe–Sb 4.6 per nm² at 2.58–2.60 Å", "magnetism": ["bulk Fe₃Si is ferromagnetic, with 2.1 to 2.6 µB on Fe and 6.5 µB for each formula unit, which came lowest from 10 collinear starts in VASP's r²SCAN before it was relaxed, by 89 meV for each magnetic atom; longer and non-collinear orders weren't tried, and the real crystal's may differ", "in our DFT code's spheres, which differ from VASP's, its magnetic atoms nearest the interface have 1.8 to 2.9 µB on Fe, against 2.6 to 2.8 µB on Fe at the bare face; inside the slab they have 2.0 to 2.6 µB on Fe", "with spins started as in the bulk, the joined cell has 78.9 µB, and its parts 82.3"], "moments_of_the_structures_atoms_bohr_magnetons": [0.0, -0.0, -0.0, 0.0, 0.0, -0.0, 0.0, 0.0, 0.0, -0.0, 0.0, -0.0, -0.0, -0.0, 0.0, 0.0, 0.0, 0.0, 0.0, 0.0, 0.0, -0.0, 0.0, 0.0, 0.0, 0.0, -0.0, -0.0, 0.0, -0.0, 0.0, 0.0, -0.0, -0.02, 0.0, -0.08, 0.01, 0.03, 0.01, 0.03, 2.78, 2.57, 2.57, -0.11, 2.63, 2.05, 2.04, -0.08, 2.63, 2.07, 2.06, -0.09, 2.64, 2.03, 1.99, -0.09, 2.65, 1.86, 1.88, -0.08, 2.88, 1.77, 1.94, -0.09, 2.79, 2.57, 2.57, -0.11, 2.64, 2.03, 2.05, -0.09, 2.62, 2.05, 2.06, -0.09, 2.65, 1.97, 1.98, -0.09, 2.58, 1.93, 1.9, -0.08, 2.86, 2.01, 2.14, -0.1], "structure": {"cell_A": [[3.839, 0.0, 0.0], [0.0, 11.22, 0.0], [0.0, 0.0, 48.0]], "symbols": "S Sb S S Sb Sb S S Sb S S Sb S S Sb Sb S S Sb S S Sb S S Sb Sb S S Sb S S Sb S S Sb Sb S S Sb S Fe Fe Fe Si Fe Fe Fe Si Fe Fe Fe Si Fe Fe Fe Si Fe Fe Fe Si Fe Fe Fe Si Fe Fe Fe Si Fe Fe Fe Si Fe Fe Fe Si Fe Fe Fe Si Fe Fe Fe Si Fe Fe Fe Si", "substrate_atoms": 40, "positions_from_the_learned_potential_A": [[0.95, 2.08, 6.83], [2.87, 0.43, 7.52], [2.87, 4.95, 7.57], [0.96, 9.77, 8.65], [0.95, 3.83, 8.76], [2.87, 7.6, 9.51], [2.87, 1.31, 9.79], [0.95, 6.25, 10.54], [0.95, 10.8, 10.88], [2.87, 9.02, 11.56], [0.96, 3.47, 12.56], [2.88, 5.22, 13.21], [2.88, 0.68, 13.49], [0.96, 6.98, 14.33], [0.96, 1.95, 14.58], [2.88, 9.27, 15.24], [2.88, 4.24, 15.48], [0.96, 10.54, 16.33], [0.96, 6.0, 16.6], [2.88, 7.75, 17.25], [0.96, 2.14, 18.28], [2.88, 0.39, 18.94], [2.88, 4.93, 19.21], [0.96, 9.85, 20.06], [0.96, 3.66, 20.3], [2.88, 7.56, 20.96], [2.88, 1.37, 21.2], [0.96, 6.29, 22.05], [0.96, 10.83, 22.32], [2.88, 9.08, 22.97], [0.87, 3.63, 24.1], [2.69, 5.52, 24.58], [2.84, 0.67, 25.07], [0.87, 7.13, 25.76], [0.92, 2.0, 25.98], [3.14, 10.72, 28.82], [2.79, 4.43, 26.91], [2.81, 2.34, 29.37], [0.84, 5.92, 27.88], [2.75, 7.83, 29.35], [3.04, 10.7, 41.17], [1.12, 9.3, 41.17], [1.12, 0.88, 41.17], [3.04, 2.28, 41.17], [1.12, 2.28, 39.15], [3.04, 0.88, 39.15], [3.04, 9.3, 39.15], [1.12, 10.7, 39.15], [3.04, 10.7, 37.13], [1.12, 9.3, 37.13], [1.12, 0.88, 37.13], [3.04, 7.9, 37.13], [1.12, 2.28, 35.12], [3.04, 0.88, 35.12], [3.04, 9.3, 35.12], [1.12, 10.7, 35.12], [3.04, 10.7, 33.1], [1.12, 9.3, 33.1], [1.12, 0.88, 33.1], [3.04, 2.28, 33.1], [1.12, 2.28, 31.08], [3.04, 0.88, 31.08], [3.04, 9.3, 31.08], [1.12, 10.7, 31.08], [3.04, 5.09, 41.17], [1.12, 3.69, 41.17], [1.12, 6.49, 41.17], [3.04, 7.9, 41.17], [1.12, 7.9, 39.15], [3.04, 6.49, 39.15], [3.04, 3.69, 39.15], [1.12, 5.09, 39.15], [3.04, 5.09, 37.13], [1.12, 3.69, 37.13], [1.12, 6.49, 37.13], [3.04, 2.28, 37.13], [1.12, 7.9, 35.12], [3.04, 6.49, 35.12], [3.04, 3.69, 35.12], [1.12, 5.09, 35.12], [3.04, 5.09, 33.1], [1.12, 3.69, 33.1], [1.12, 6.49, 33.1], [3.04, 7.9, 33.1], [1.12, 7.9, 31.08], [3.04, 6.49, 31.08], [3.04, 3.69, 31.08], [1.12, 5.09, 31.08]], "relaxed_positions_A": [[0.95, 2.08, 6.83], [2.87, 0.43, 7.52], [2.87, 4.95, 7.57], [0.96, 9.77, 8.65], [0.95, 3.83, 8.76], [2.87, 7.6, 9.51], [2.87, 1.31, 9.79], [0.95, 6.25, 10.54], [0.95, 10.8, 10.88], [2.87, 9.02, 11.56], [0.96, 3.47, 12.56], [2.88, 5.22, 13.21], [2.88, 0.68, 13.49], [0.96, 6.98, 14.33], [0.96, 1.95, 14.58], [2.88, 9.27, 15.24], [2.88, 4.24, 15.48], [0.96, 10.54, 16.33], [0.96, 6.0, 16.6], [2.88, 7.75, 17.25], [0.96, 2.14, 18.28], [2.88, 0.39, 18.94], [2.88, 4.93, 19.21], [0.96, 9.85, 20.06], [0.96, 3.66, 20.3], [2.88, 7.56, 20.96], [2.88, 1.37, 21.2], [0.96, 6.29, 22.05], [0.96, 10.83, 22.32], [2.88, 9.08, 22.97], [0.91, 3.65, 24.13], [2.72, 5.55, 24.68], [2.87, 0.67, 25.03], [0.92, 7.15, 25.83], [0.94, 2.0, 25.99], [3.07, 10.74, 28.79], [2.84, 4.43, 26.94], [3.0, 2.36, 29.41], [0.91, 5.96, 27.99], [2.93, 7.74, 29.35], [3.02, 10.69, 41.11], [1.1, 9.29, 41.11], [1.1, 0.87, 41.11], [3.02, 2.28, 41.11], [1.1, 2.28, 39.09], [3.02, 0.87, 39.09], [3.02, 9.29, 39.09], [1.1, 10.69, 39.09], [3.02, 10.69, 37.07], [1.1, 9.29, 37.07], [1.1, 0.87, 37.07], [3.02, 7.89, 37.07], [1.1, 2.27, 35.1], [3.02, 0.86, 35.06], [3.02, 9.31, 35.06], [1.1, 10.69, 35.06], [3.02, 10.69, 33.07], [1.1, 9.25, 33.08], [1.1, 0.91, 33.09], [3.01, 2.27, 33.04], [1.09, 2.33, 31.03], [3.01, 0.83, 31.02], [3.01, 9.33, 30.97], [1.09, 10.69, 31.23], [3.02, 5.08, 41.11], [1.1, 3.68, 41.11], [1.1, 6.48, 41.11], [3.02, 7.89, 41.11], [1.1, 7.89, 39.09], [3.02, 6.48, 39.09], [3.02, 3.68, 39.09], [1.1, 5.08, 39.09], [3.02, 5.08, 37.07], [1.1, 3.68, 37.07], [1.1, 6.48, 37.07], [3.02, 2.28, 37.07], [1.1, 7.9, 35.1], [3.02, 6.48, 35.08], [3.02, 3.68, 35.08], [1.1, 5.08, 35.08], [3.01, 5.08, 33.13], [1.09, 3.64, 33.12], [1.09, 6.53, 33.12], [3.01, 7.9, 33.05], [1.08, 7.85, 31.06], [3.0, 6.38, 31.09], [3.01, 3.8, 31.07], [1.08, 5.08, 31.25]], "largest_force_eV_per_A": 0.075}, "notes_on_the_results": {"warnings": ["The joined cell has rearranged, moving an atom of S in Sb₂S₃ by 3.9 Å, and another search could end elsewhere.", "The crystals have begun to react or mix, and the values include that. These atoms have lost at least half of their shortest bonds to their own crystal, and are bonded to the other: 1 S of Sb₂S₃ (from Sb to Fe)."]}, "run_times": ["structure search with the learned potential PET-MAD and D3 (88 atoms): 205 s on 16 vCPUs (AMD EPYC).", "r²SCAN+rVV10 potentials and edges of a bulk crystal in our DFT code (20 atoms): 6 s on 16 vCPUs (AMD EPYC).", "HSE06 band edges of a bulk crystal in our DFT code (20 atoms): 18 s on 16 vCPUs (AMD EPYC).", "r²SCAN+rVV10 relaxation of a slab in our DFT code, 3 runs (40 to 88 atoms): 25 to 620 s each on 16 vCPUs (AMD EPYC).", "r²SCAN+rVV10 single point of a slab in our DFT code (88 atoms): 262 s on 60 vCPUs (AMD EPYC).", "r²SCAN+rVV10 single point of a slab in our DFT code, 2 runs (40 to 48 atoms): 36 to 132 s each on 16 vCPUs (AMD EPYC, Intel Xeon)."]}